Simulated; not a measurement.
{"reaction": "MoCl5 + In(CH3)3 → Mo(CH3)Cl4 + In(CH3)2Cl", "what": "Exchange of ligands in the gas: Cl on Mo changes places with CH3 on the In of In(CH3)3.", "about": "One reaction of two uncharged molecules in the gas. The first is a precursor for atomic layer or chemical vapour deposition, a fragment of one or the product of its earlier exchanges, and the other a co-reactant, etchant, by-product or radical that it may meet. Such reactions run where doses overlap, and are only analogues of those on a surface. The reaction was listed by rule, so the same pair may react faster in another way, and its molecules may never have been made. Each is taken as a monomer, though some, such as BH3 and many of Al's, dimerise. Formulas show which atoms are joined, and no multiple bonds.", "method": {"program": "PySCF 2.15.1, in Gaussian basis sets with density fitting. Elements beyond Kr have scalar-relativistic core potentials, and lighter ones no relativity.", "search": "The learned potential OrbMol-v2 searched each molecule's shapes, conformers and spins. It sought the path from random guesses with the bonds half made, and by drawing the free molecules together, and followed each saddle down on both sides. Isomers of one complex are taken to interconvert freely.", "structures": "The lowest few forms of each molecule and the lowest path's saddles were relaxed in ωB97X-D3(BJ), in def2-TZVP with def2-SVP on C and H. So were that path's intermediates, and the reactants' complex and the deepest one where the potential binds them by over 34 kJ/mol, in one whole spin. That functional also gave the harmonic vibrations (by finite differences), the dipoles, the Mayer bond orders and the Hirshfeld charges, whose free atoms are spherical, spin-restricted Hartree–Fock ones.", "energies": "Single points on those structures in def2-TZVPD, with no counterpoise correction. ωB97M-V is the main method, and each molecule has the spin that is lowest in it. Open shells are unrestricted, and so is a singlet saddle, pair's complex or molecule with a partly filled d shell, where ωB97X-D3(BJ) finds that lower. Those states were tested for stability only in that functional, from which the others start. The d⁰ molecules of Cr, Ru and Os were tested too, unless a doubt says otherwise, but are taken as open shells only where all four functionals prefer that by 8 kJ/mol or more, since exact exchange favours it. Other singlet molecules are restricted and untested. r²SCAN has no exact exchange, and usually puts barriers too low. Spin–orbit coupling is left out, but for the levels of free O, OH and halogen atoms, which are from separate first-order PBE0 runs in our DFT code.", "CCSD(T)": "On restricted Hartree–Fock orbitals with a frozen core, in def2-TZVPP, plus MP2's change on going to def2-QZVPP. It isn't extrapolated to a complete basis. Transition metals' outer s and p shells, and the d shells of Ga to Br and In to I, are correlated in these valence bases with no counterpoise correction, which overbinds their saddles and complexes (by up to 26 kJ/mol, or 39%, in a few tests in MP2).", "thermal_terms": "Ideal gases at 1 bar, of rigid rotors with unscaled harmonic vibrations, each in one conformer. The entropy of modes under about 100 cm⁻¹ is damped by Grimme's formula. All the methods share these terms.", "rates": "Transition-state theory from the free reactants over each saddle, with Eckart's tunnelling. That is in series with their meeting, as hard spheres 5 Å across, and with the products' parting, by detailed balance with such a meeting (or for a single product, with its falling apart at kT/h). They're forward rates, in the limit of high pressure, with any complex in a steady state. An error of 10 kJ/mol changes one eightfold at 300 °C. The shared entropies' error can be tenfold too, and isn't in the spread."}, "known_errors": ["Against measurements on small molecules, ωB97M-V missed three of our five marks. Its reaction enthalpies are off by 7 kJ/mol on average (8%) in 27 cases with no transition metal, which passed, and by 20 (24%) in 14 with one, which missed. Its 16 rates of abstraction are off threefold on average, which passed. Its 12 other rates are off twentyfold, and their changes between like cases by 106%, which missed. The worst are its only two of transition metals: Ti(NMe2)4 with NH3 is ten million times too slow, for no known reason, and Fe(CO)4 with H2, which changes spin, 20,000 times too fast. Its 20 activation energies are off by 7 kJ/mol (42%), which missed. In that order CCSD(T), which lacks that Ti case, is off by 6%, 16%, elevenfold, eightfold and 21%. Four more cases have no calculated rate. Nearly all the rates are of silanes and germanes, and none is of Mo, W, Ru, Rh or Ir, nor of an exchange between centres, a silylation, an addition to an oxo or a transfer of O.", "In 47 random cases with a rate, most of them small, a separate search from other random starts gave one over ten times higher in 1 (2%), by 300,000 times, and over ten times lower in 2.", "DFT refines only the potential's lowest saddle for a stage, unless that fails. "], "molecules": {"MoCl5": {"spin": "doublet", "reacting_bonds": ["Mo–Cl 2.28 Å, order 1.13"], "charges_e": ["Mo +0.65"], "dipole_D": 1.23, "symmetry_number": 2}, "In(CH3)3": {"spin": "singlet", "reacting_bonds": ["In–C 2.15 Å, order 1.03"], "charges_e": ["In +0.60"], "dipole_D": 0.01, "symmetry_number": 6}, "Mo(CH3)Cl4": {"spin": "doublet", "reacting_bonds": ["Mo–C 2.09 Å, order 1.12"], "charges_e": ["Mo +0.66"], "dipole_D": 2.07, "symmetry_number": 1}, "In(CH3)2Cl": {"spin": "singlet", "reacting_bonds": ["In–Cl 2.36 Å, order 0.92"], "charges_e": ["In +0.62"], "dipole_D": 3.84, "symmetry_number": 2}}, "reaction_enthalpy_at_298_K_kJ_mol": {"ωB97M-V": -88.9, "PW6B95-D3(BJ)": -81.6, "PBE0-D3(BJ)": -81.9, "r²SCAN-D4": -77.8, "CCSD(T)": -82.5, "range": "11.1 kJ/mol, 13% of their mean size", "signs": "agree"}, "of_which_zero_point_kJ_mol": 4.2, "reaction_entropy_at_298_K_J_mol_K": -4.0, "ωB97M-V_reaction_free_energy_at_1_bar_kJ_mol": {"100 °C": -87.6, "200 °C": -87.4, "300 °C": -87.3, "400 °C": -87.2}, "paths": [{"whole_spin": "doublet", "tries": 64, "path": "The lowest found. A lower one may exist.", "stages": [{"no_barrier": "On the potential the free reactants can fall together into the products' complex with no barrier. ωB97X-D3(BJ) single points at 25 places on that approach, from +4 to -202 kJ/mol over those molecules in their lowest spins, show none over 4 kJ/mol, though one between two of them wouldn't show, and that functional and basis tend to bind more than ωB97M-V does."}], "lowest_complexes_found": [{"what": "the products' complex", "enthalpy_over_the_free_reactants_at_298_K_kJ_mol": {"ωB97M-V": -167.1, "PW6B95-D3(BJ)": -160.2, "PBE0-D3(BJ)": -154.2, "r²SCAN-D4": -147.0, "range": "20.1 kJ/mol, 13% of their mean size", "signs": "agree"}, "entropy_at_298_K_J_mol_K": -194.0, "parting": ["Mo–Cl 2.57 Å, order 0.63", "In–C 3.71 Å, order 0.00"], "forming": ["Mo–C 2.12 Å, order 1.11", "In–Cl 2.53 Å, order 0.46"], "other_bonds_between_the_two": ["Cl–In 2.59 Å, order 0.38"], "charge_on_the_first_reactants_atoms_e": -0.16, "spin_on_them": 1.03}, {"what": "the reactants' complex", "enthalpy_over_the_free_reactants_at_298_K_kJ_mol": {"ωB97M-V": -27.5, "PW6B95-D3(BJ)": -30.6, "PBE0-D3(BJ)": -28.3, "r²SCAN-D4": -34.2, "range": "6.7 kJ/mol, 22% of their mean size", "signs": "agree"}, "entropy_at_298_K_J_mol_K": -174.0, "parting": ["Mo–Cl 2.33 Å, order 0.96", "In–C 2.17 Å, order 1.01"], "forming": ["Mo–C 3.93 Å, order 0.00", "In–Cl 2.85 Å, order 0.17"], "charge_on_the_first_reactants_atoms_e": 0.22, "spin_on_them": 0.99}]}], "rates": {"no_saddle": "The methods enter only by the reaction's free energy, so their agreement says nothing of the rate's error.", "°C": [100, 200, 300, 400], "log10_rate_constant_cm3_per_molecule_and_s": {"hard spheres": [-9.7, -9.6, -9.6, -9.5]}, "ωB97M-V_log10_chance_per_collision": [0.0, 0.0, 0.0, 0.0], "ωB97M-V_limited_at_300_°C_by": "the reactants' meeting, so this is only a ceiling, and the need to line up can make the real rate far lower"}, "run_times": ["search over shapes, conformers and spins, with the learned potential OrbMol-v2, 4 runs (6 to 13 atoms): 17 to 25 s each on 4 vCPUs (AMD EPYC, Intel Xeon).", "ωB97X-D3(BJ) relaxations and vibrations, and single points in four functionals, in PySCF (6 atoms): 1,621 s on 16 vCPUs (AMD EPYC).", "ωB97X-D3(BJ) relaxations and vibrations, and single points in four functionals, in PySCF, 2 runs (10 to 13 atoms): 224 to 356 s each on 4 vCPUs (AMD EPYC).", "ωB97X-D3(BJ) relaxations and vibrations, and single points in four functionals, in PySCF (9 atoms): 1,085 s on 8 vCPUs (AMD EPYC).", "search for a reaction's path, with the learned potential OrbMol-v2 (19 atoms): 594 s on 16 vCPUs (AMD EPYC).", "ωB97X-D3(BJ) single points along a path, in PySCF (19 atoms): 5,462 s on 16 vCPUs (AMD EPYC).", "ωB97X-D3(BJ) relaxation of a complex, its vibrations, and single points in four functionals, in PySCF, 2 runs (19 atoms): 5,479 to 6,705 s each on 16 vCPUs (AMD EPYC).", "CCSD(T) in a triple-zeta basis, and MP2 in that and a quadruple-zeta one, in PySCF, 2 runs (6 to 9 atoms): 2,445 to 5,478 s each on 16 vCPUs (AMD EPYC).", "CCSD(T) in a triple-zeta basis, and MP2 in that and a quadruple-zeta one, in PySCF, 2 runs (10 to 13 atoms): 387 to 517 s each on 8 vCPUs (AMD EPYC)."]}